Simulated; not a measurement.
{"formula": "Y2CuSn", "space_group": "Amm2", "property": "orbital make-up of the electronic states", "method": {"name": "r²SCAN, with Löwdin's projections of the states", "program": "our DFT code", "known_error": "In our tests on 61 crystals, our DFT code and VASP agreed within 0.05 eV on a centre and 1 point on a share nine times in ten, but another choice of orbitals often changes a share by 10 to 60% of itself, and typically moves a centre by 0.1 eV, or by 0.3 for an early metal's d and 0.7 for a metal's p."}, "notes": ["Our DFT code projects the states on free atoms' orbitals, made orthogonal by Löwdin's method, and our own script averages over energy, so counts and shares are approximate.", "A shell's centre is the mean energy of the middle 80% of its filled states, over all its element's atoms, and its marks are the means around their 10% and 90% points. Its count includes its share of the bonds, so a formally empty shell has one too.", "Energies are from the Fermi level, and states are counted down to −12 eV, or −17 for Y 4d, Sn 5s and Sn 5p. A shell may have gaps between its marks, so its centre is a mean and needn't be a level. Weight in a distant band can pull a mark far out, and the centre too.", "Densities of states are of both spins, and are converged to about 5%, except beside narrow peaks and in dips. Those at the Fermi level are averaged over about 0.1 eV, so beside a steep edge they take in its tail.", "The rest of the states lies in shells that aren't named, such as most elements' outer s, or in no orbital, as between the atoms. Most metals' empty p shells aren't projected on, so their neighbours' counts and shares take in part of that weight.", "The d shell of Y is wide enough to take in part of the neighbours' states, so its weight in the filled states and at the Fermi level can be too high.", "These states are calculated without spin–orbit coupling, which would split Sn 5p."], "values": {"filled_shells": {"Y 4d": {"electrons_per_atom": 2.0, "centre_eV": -1.74, "lower_mark_eV": -5.1, "upper_mark_eV": -0.3}, "Cu 3d": {"electrons_per_atom": 9.7, "centre_eV": -3.04, "lower_mark_eV": -3.4, "upper_mark_eV": -2.6}, "Sn 5s": {"electrons_per_atom": 1.3, "centre_eV": -7.67, "lower_mark_eV": -8.4, "upper_mark_eV": -4.6}, "Sn 5p": {"electrons_per_atom": 3.4, "centre_eV": -2.2, "lower_mark_eV": -4.2, "upper_mark_eV": -0.6}}, "states_at_the_fermi_level_per_eV_per_atom": 0.52, "mean_states_per_eV_per_atom_in_ranges_from_the_fermi_level": {"−1.5 to 0 eV": 0.74, "−0.3 to 0 eV": 0.53, "0 to 0.3 eV": 0.91, "0 to 1.5 eV": 0.72}, "shares_at_the_fermi_level_percent": {"Y 4d": 71, "Sn 5p": 6, "Cu 3d": 4, "the rest": 19}, "states_at_the_fermi_level_per_eV_per_atom_of_its_element": {"Y 4d": 0.73, "Cu 3d": 0.085, "Sn 5s": 0.008, "Sn 5p": 0.13}}, "structure": {"cell": {"a": 4.273, "b": 4.227, "c": 11.114}, "sites": [["Y", "2a", 0, 0, 0], ["Y", "2b", 0.5, 0, 0.2827], ["Cu", "2a", 0, 0, 0.7242], ["Sn", "2b", 0.5, 0, 0.5701]], "relaxed_in": "r²SCAN", "starting_structure": "a guess, made by putting other elements into a known structure and scaling its cell"}, "ground_state": {"method": "r²SCAN", "program": "our DFT code", "energy_above_hull_meV_per_atom": 104, "magnetic_order": "none"}, "notes_on_the_results": {"notes": ["Within 1.5 eV of the Fermi level the density of states, per eV and atom and averaged over about 0.1 eV, is highest (1.12) at +0.25 eV. It stays above half of that from +0.03 to +1.38 eV. Within 1.5 eV of the Fermi level it is lowest (0.49) at −0.05 eV."]}, "run_times": {"this_property": ["Our DFT code, r²SCAN single point with density of states (4 atoms, 648 k-points, 4,335-point k-mesh for the density of states): 28 s on 16 vCPUs (AMD EPYC)."]}}